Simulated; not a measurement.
{"title": "Ordered monolayers of R–SO₃H (R = phenyl) on bare Pt(111)", "method": "Plane-wave PAW DFT in VASP 6.6.1, at 0 K with no vibrations. rev-vdW-DF2 relaxed the structures, and r²SCAN+rVV10, optB88-vdW and BEEF-vdW are single points on those. The three vdW-DFs use VASP's recommended PAW datasets at 500 eV, and r²SCAN+rVV10 harder ones at 600 eV. The single points have real-space projectors, a dipole correction and on a metal a finer mesh of k-points than the relaxations. Smearing is Gaussian, of 0.15 eV on a metal and otherwise 0.03, and energies are extrapolated to none. At each density, rigid molecules with extended chains were packed from random starts, the learned potential PET-MAD-S with D3 relaxed and varied the best of those, and DFT relaxed the lowest few. The free molecule is the lowest of up to four conformers, with its chain extended. Further searches started with a ring lying flat on the face, and at each density also with an upright molecule beside it. That one had to stay bound to the face.", "known_errors": "This kind of calculation missed our marks against measured monolayers, each of which was compared at its measured density, or else at the one with the lowest energy per molecule. For 33 layers the change of work function was off by 0.5 to 0.6 eV (69 to 87%, by the functional), mostly too negative, which is about as poor as guessing one value. Only 8 of those were measured from a clean face, and there rev-vdW-DF2 was off by 0.4 eV (56%). The tilts of 22 were off by 23° (109%), mostly too large. The thicknesses of 13 were off by 18%, and the densities of 18 by 19%, both mostly too small. The energies are unchecked. A second, harder search of 55 random layers found a packing over 0.1 eV lower for 3 of them, by up to 0.3 eV (16%). It moved their changes of work function, which depend strongly on the packing, by about 0.14 eV (12%) on average, and by up to 1.6 eV. Finer k-points moved 16 layers' energies by at most 0.02 eV (0.3% on average). The layer is a perfect crystal with at most three molecules in its cell, on a flat face. So small a cell can space the heads unevenly, which overstates a layer's crowding. A real layer has disordered chains, domains and pinholes, and may rebuild the face, as thiolates do on Cu, Ag and Au by binding adatoms. The search started from the stated form of the head, with acidic protons free to move, so another form may be lower. No barrier to forming the layer, or to its falling apart, was calculated. The energies leave out the entropy that a gas loses on binding, and any solvent, so they don't by themselves say which density forms. ", "face": {"name": "bare Pt(111)", "made": "The slab was cut from the bulk crystal, with 4 atomic layers. The lowest 2 are held at the bulk's places. It keeps the lattice constants of r²SCAN+rVV10, and was relaxed again in each layer's own cell."}, "molecule": {"formula": "C₆H₆O₃S", "smiles": "OS(=O)(=O)c1ccccc1", "R": "phenyl"}, "equation": "R–SO₃H → RSO₃* + ½ H₂", "notation": "* marks what is on the face, and a negative energy is downhill from the clean face and the gas. A tilt is from the face's normal, and the thickness runs from the clean face's highest atom to each molecule's highest, both other than H, and is averaged over the cell's molecules. The change of work function is that of the vacuum level over the face, against that under the slab.", "layers": [{"molecules_per_nm²": 5.0, "area_per_molecule_Å²": 20.0, "molecules_in_the_cell": 2, "k_points": "5×9", "energy_of_the_equation_per_molecule_eV": {"rev-vdW-DF2": -0.77, "r²SCAN+rVV10": -1.09, "optB88-vdW": -1.06, "BEEF-vdW": -0.16}, "energy_per_area_in_rev-vdW-DF2_eV_per_nm²": -3.9, "change_of_work_function_eV": {"rev-vdW-DF2": -2.97, "r²SCAN+rVV10": -2.96, "optB88-vdW": -2.93, "BEEF-vdW": -2.76}, "work_function_of_the_clean_slab_eV": {"rev-vdW-DF2": 5.96, "r²SCAN+rVV10": 5.83, "optB88-vdW": 5.98, "BEEF-vdW": 5.92}, "tilt_of_each_tail_degrees": [1, 1], "thickness_Å": 7.3, "each_molecule's_bonds_to_the_face_Å": ["O–Pt 2.27, O–Pt 2.28, O–Pt 2.29", "O–Pt 2.27, O–Pt 2.27, O–Pt 2.29"], "packings_relaxed_with_the_potential": 80, "DFT's_other_packings_above_it_eV_per_molecule": [0.05, 0.06, 0.11], "notes_on_the_results": {"doubts": ["One of the face's Pt has moved by 1.2 Å under the layer, and the values include that change of the face."]}}, {"molecules_per_nm²": 4.28, "area_per_molecule_Å²": 23.4, "molecules_in_the_cell": 2, "k_points": "4×9", "energy_of_the_equation_per_molecule_eV": {"rev-vdW-DF2": -0.72, "r²SCAN+rVV10": -1.02, "optB88-vdW": -0.99, "BEEF-vdW": -0.24}, "energy_per_area_in_rev-vdW-DF2_eV_per_nm²": -3.1, "change_of_work_function_eV": {"rev-vdW-DF2": -2.85, "r²SCAN+rVV10": -2.83, "optB88-vdW": -2.8, "BEEF-vdW": -2.62}, "work_function_of_the_clean_slab_eV": {"rev-vdW-DF2": 5.99, "r²SCAN+rVV10": 5.84, "optB88-vdW": 5.99, "BEEF-vdW": 5.92}, "tilt_of_each_tail_degrees": [0, 0], "thickness_Å": 7.3, "each_molecule's_bonds_to_the_face_Å": ["O–Pt 2.28, O–Pt 2.28, O–Pt 2.30", "O–Pt 2.28, O–Pt 2.28, O–Pt 2.30"], "packings_relaxed_with_the_potential": 80, "DFT's_other_packings_above_it_eV_per_molecule": [0.02, 0.09], "notes_on_the_results": {"doubts": ["One of the face's Pt has moved by 1.0 Å under the layer, and the values include that change of the face."]}}, {"molecules_per_nm²": 3.75, "area_per_molecule_Å²": 26.7, "molecules_in_the_cell": 2, "k_points": "6×6", "energy_of_the_equation_per_molecule_eV": {"rev-vdW-DF2": -0.84, "r²SCAN+rVV10": -1.11, "optB88-vdW": -0.89, "BEEF-vdW": 0.1}, "energy_per_area_in_rev-vdW-DF2_eV_per_nm²": -3.1, "change_of_work_function_eV": {"rev-vdW-DF2": 0.24, "r²SCAN+rVV10": 0.35, "optB88-vdW": 0.28, "BEEF-vdW": 0.44}, "work_function_of_the_clean_slab_eV": {"rev-vdW-DF2": 6.0, "r²SCAN+rVV10": 5.84, "optB88-vdW": 6.01, "BEEF-vdW": 5.93}, "tilt_of_each_tail_degrees": [89, 66], "thickness_Å": 5.1, "each_molecule's_bonds_to_the_face_Å": ["C–Pt 2.11, O–Pt 2.13, C–Pt 2.17, C–Pt 2.17, C–Pt 2.20, C–Pt 2.29, C–Pt 2.54, C–Pt 2.55", "O–Pt 2.22"], "packings_relaxed_with_the_potential": 68, "DFT's_other_packings_above_it_eV_per_molecule": [0.17, 0.2], "doubts": ["Some of these results are doubtful; see the notes after them."], "notes_on_the_results": {"doubts": ["A ring has leant over, and binds the metal through its own carbons, so its values are unlike an upright layer's, which in BEEF-vdW is often the lower."]}}], "between_the_densities": {"molecules_per_nm²_with_the_lowest_energy_per_molecule": {"rev-vdW-DF2": 3.75, "r²SCAN+rVV10": 3.75, "optB88-vdW": 5.0, "BEEF-vdW": 4.28}, "one_density_is_within_0.05_eV_of_the_lowest_in_every_method": false, "energy_of_each_added_molecule_eV": {"from 3.75 to 4.28 per nm²": {"rev-vdW-DF2": 0.1, "r²SCAN+rVV10": -0.5, "optB88-vdW": -1.7, "BEEF-vdW": -2.7}, "from 4.28 to 5.00 per nm²": {"rev-vdW-DF2": -1.1, "r²SCAN+rVV10": -1.5, "optB88-vdW": -1.5, "BEEF-vdW": 0.3}}, "note": "An added molecule's energy is a small difference between two layers, which magnifies their errors several times."}, "structure_of_one_layer": {"molecules_per_nm²": 5.0, "cell_Å": [[-8.327, 0.0, 0.0], [0.0, -4.807, 0.0], [0.0, 0.0, 30.0]], "atoms_Å": ["Pt -2.78 -3.21 1.00 held", "Pt -1.39 -4.01 3.27 held", "Pt 0.00 0.45 5.58", "Pt -6.96 0.37 7.90", "Pt 0.00 -3.21 1.00 held", "Pt -6.94 -4.01 3.27 held", "Pt -5.55 0.45 5.57", "Pt -4.15 0.37 7.91", "Pt -1.39 -0.80 1.00 held", "Pt 0.00 -1.60 3.27 held", "Pt -6.94 -1.95 5.58", "Pt -5.55 -2.03 7.91", "Pt -5.55 -3.21 1.00 held", "Pt -4.16 -4.01 3.27 held", "Pt -2.78 0.45 5.59", "Pt -1.39 0.37 7.91", "Pt -6.94 -0.80 1.00 held", "Pt -5.55 -1.60 3.27 held", "Pt -4.16 -1.95 5.58", "Pt -2.80 -2.03 7.91", "Pt -4.16 -0.80 1.00 held", "Pt -2.78 -1.60 3.27 held", "Pt -1.39 -1.96 5.57", "Pt 0.01 -2.03 7.90", "O -5.55 2.58 10.19", "S -5.56 1.15 10.57", "O -6.79 0.43 10.17", "O -4.32 0.43 10.17", "C -5.55 1.13 12.34", "C -4.78 2.08 13.02", "C -4.77 2.05 14.41", "C -5.51 1.09 15.11", "C -6.28 0.15 14.41", "C -6.30 0.17 13.01", "H -4.22 2.82 12.45", "H -4.17 2.79 14.96", "H -5.50 1.08 16.20", "H -6.86 -0.60 14.95", "H -6.88 -0.56 12.44", "O -0.14 -1.97 10.17", "S -1.38 -1.26 10.57", "O -1.38 0.18 10.19", "O -2.62 -1.97 10.18", "C -1.37 -1.27 12.34", "C -2.14 -0.33 13.02", "C -2.14 -0.36 14.42", "C -1.39 -1.32 15.11", "C -0.63 -2.25 14.40", "C -0.62 -2.24 13.00", "H -2.71 0.42 12.47", "H -2.73 0.38 14.96", "H -1.40 -1.33 16.20", "H -0.04 -3.01 14.93", "H -0.04 -2.97 12.43"]}, "run_times": ["rev-vdW-DF2 relaxation of a molecule in VASP, with the learned potential PET-MAD-S choosing the steps (16 atoms): 421 s on 32 vCPUs (Intel Xeon).", "single points of a molecule in VASP, in rev-vdW-DF2, optB88-vdW, BEEF-vdW (16 atoms): 269 s on 32 vCPUs (AMD EPYC).", "single points of a molecule in VASP, in r²SCAN+rVV10 (16 atoms): 225 s on 32 vCPUs (AMD EPYC).", "rev-vdW-DF2 relaxation of a molecule in VASP, with the learned potential PET-MAD-S choosing the steps (2 atoms): 160 s on 8 vCPUs (AMD EPYC).", "single points of a molecule in VASP, in rev-vdW-DF2, optB88-vdW, BEEF-vdW (2 atoms): 206 s on 8 vCPUs (AMD EPYC).", "single points of a molecule in VASP, in r²SCAN+rVV10 (2 atoms): 183 s on 8 vCPUs (AMD EPYC).", "search over packings with the learned potential PET-MAD-S and D3, 6 runs (54 to 62 atoms): 182 to 429 s each on 32 vCPUs (AMD EPYC, Intel Xeon).", "rev-vdW-DF2 relaxation in VASP, with the learned potential PET-MAD-S choosing the steps, 8 runs (54 to 62 atoms): 888 to 2,898 s each on 32 vCPUs (AMD EPYC, Intel Xeon).", "rev-vdW-DF2 relaxation in VASP, with the learned potential PET-MAD-S choosing the steps, 13 runs (16 to 32 atoms): 722 to 4,618 s each on 16 vCPUs (AMD EPYC, Intel Xeon).", "single points in VASP, in rev-vdW-DF2, optB88-vdW, BEEF-vdW, 5 runs (54 to 62 atoms): 2,101 to 3,167 s each on 32 vCPUs (AMD EPYC, Intel Xeon).", "single points in VASP, in rev-vdW-DF2, optB88-vdW, BEEF-vdW, 9 runs (16 to 32 atoms): 1,152 to 3,346 s each on 16 vCPUs (AMD EPYC, Intel Xeon).", "single points in VASP, in r²SCAN+rVV10, 6 runs (24 to 62 atoms): 2,344 to 5,905 s each on 32 vCPUs (AMD EPYC, Intel Xeon).", "single points in VASP, in rev-vdW-DF2, with spin, 3 runs (54 to 62 atoms): 531 to 1,305 s each on 32 vCPUs (AMD EPYC, Intel Xeon).", "search over packings with the learned potential PET-MAD-S and D3, 2 runs (31 atoms): 116 to 168 s each on 16 vCPUs (AMD EPYC, Intel Xeon)."]}